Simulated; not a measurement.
{"formula": "Ag3SbF12", "space_group": "P-1", "property": "infrared spectrum", "method": {"name": "PBEsol+U (U = 5 eV on Ag), from the harmonic vibrations at Γ and the Born charges", "program": "dft", "known_error": "In our tests of r²SCAN on 200 measured infrared and Raman lines of 41 crystals, half of the frequencies were within 1.6% and nine in ten within 7%, soft ones worst, but no intensity was compared with a measurement; none of those tests was on a magnet or was in PBEsol+U."}, "notes": ["By symmetry, the optical modes are 18Ag, seen in Raman spectra alone; and 27Au, seen in infrared spectra alone.", "Only a few kinds of bond are examined in naming a mode's motion, so it may also stretch others.", "The lines are at their harmonic, transverse frequencies. Stability away from Γ wasn't calculated. Intensities are areas, averaged over directions and for a mole of the formula as it's written. A relative one has the largest as 100, and is null where symmetry forbids the line. Only the main shares of the kinetic energy are given.", "The values leave out spin–orbit coupling.", "The remaining notes are on the crystal's structure and ground state.", "r²SCAN can choose the wrong magnetic order, or give one to a crystal that really has none."], "caution": "The crystal's structure or ground state is in some doubt; see the notes after the results.", "structure": {"cell": {"a": 5.321, "b": 5.751, "c": 7.857, "alpha": 80.23, "beta": 84.71, "gamma": 87.17}, "sites": [["Ag", "1a", 0, 0, 0], ["Ag", "1b", 0, 0, 0.5], ["Ag", "1e", 0.5, 0.5, 0], ["Sb", "1h", 0.5, 0.5, 0.5], ["F", "2i", 0.1045, 0.0048, 0.7432], ["F", "2i", 0.186, 0.6654, 0.0718], ["F", "2i", 0.2332, 0.3583, 0.414], ["F", "2i", 0.336, 0.2019, 0.0571], ["F", "2i", 0.2991, 0.5129, 0.708], ["F", "2i", 0.3686, 0.8062, 0.4087]], "relaxed_in": "r²SCAN", "starting_structure": "a guess, made by putting other elements into another crystal's structure, and relaxing or resizing it with learned potentials"}, "values": {"infrared_active_lines": 27, "strongest_line_cm-1": 472, "its_intensity_km_per_mol": 997, "total_intensity_km_per_mol": 3705, "highest_polar_longitudinal_frequency_cm-1": 663, "lines": [{"frequency_cm-1": 42, "symmetry": "Au", "relative_intensity": 0, "raman_active": false, "kinetic_energy": "Ag 46%, F 33%, Sb 21%"}, {"frequency_cm-1": 46, "symmetry": "Au", "relative_intensity": 0, "raman_active": false, "kinetic_energy": "Ag 48%, F 32%, Sb 20%"}, {"frequency_cm-1": 59, "symmetry": "Au", "relative_intensity": 0, "raman_active": false, "kinetic_energy": "Ag 61%, F 23%, Sb 16%"}, {"frequency_cm-1": 64, "symmetry": "Ag", "relative_intensity": null, "raman_active": true, "kinetic_energy": "F 100%"}, {"frequency_cm-1": 76, "symmetry": "Ag", "relative_intensity": null, "raman_active": true, "kinetic_energy": "F 100%"}, {"frequency_cm-1": 80, "symmetry": "Ag", "relative_intensity": null, "raman_active": true, "kinetic_energy": "F 100%"}, {"frequency_cm-1": 94, "symmetry": "Au", "relative_intensity": 3, "raman_active": false, "kinetic_energy": "Ag 47%, F 38%, Sb 15%"}, {"frequency_cm-1": 97, "symmetry": "Au", "relative_intensity": 2, "raman_active": false, "kinetic_energy": "Ag 57%, F 28%, Sb 15%"}, {"frequency_cm-1": 97, "symmetry": "Ag", "relative_intensity": null, "raman_active": true, "kinetic_energy": "F 100%"}, {"frequency_cm-1": 108, "symmetry": "Au", "relative_intensity": 3, "raman_active": false, "kinetic_energy": "Ag 50%, F 43%"}, {"frequency_cm-1": 113, "symmetry": "Ag", "relative_intensity": null, "raman_active": true, "kinetic_energy": "F 100%"}, {"frequency_cm-1": 120, "symmetry": "Au", "relative_intensity": 1, "raman_active": false, "kinetic_energy": "Ag 67%, F 29%"}, {"frequency_cm-1": 139, "symmetry": "Au", "relative_intensity": 0, "raman_active": false, "kinetic_energy": "Ag 55%, F 45%"}, {"frequency_cm-1": 142, "symmetry": "Ag", "relative_intensity": null, "raman_active": true, "kinetic_energy": "F 100%"}, {"frequency_cm-1": 152, "symmetry": "Ag", "relative_intensity": null, "raman_active": true, "kinetic_energy": "F 100%"}, {"frequency_cm-1": 154, "symmetry": "Au", "relative_intensity": 5, "raman_active": false, "kinetic_energy": "F 50%, Ag 49%"}, {"frequency_cm-1": 159, "symmetry": "Au", "relative_intensity": 3, "raman_active": false, "kinetic_energy": "F 85%"}, {"frequency_cm-1": 162, "symmetry": "Au", "relative_intensity": 0, "raman_active": false, "kinetic_energy": "F 83%, Ag 15%"}, {"frequency_cm-1": 175, "symmetry": "Au", "relative_intensity": 4, "raman_active": false, "kinetic_energy": "F 85%"}, {"frequency_cm-1": 182, "symmetry": "Ag", "relative_intensity": null, "raman_active": true, "kinetic_energy": "F 100%"}, {"frequency_cm-1": 183, "symmetry": "Au", "relative_intensity": 9, "raman_active": false, "kinetic_energy": "F 79%, Ag 20%"}, {"frequency_cm-1": 203, "symmetry": "Au", "relative_intensity": 7, "raman_active": false, "kinetic_energy": "F 78%, Ag 20%"}, {"frequency_cm-1": 220, "symmetry": "Au", "relative_intensity": 5, "raman_active": false, "kinetic_energy": "F 88%"}, {"frequency_cm-1": 237, "symmetry": "Ag", "relative_intensity": null, "raman_active": true, "kinetic_energy": "F 100%"}, {"frequency_cm-1": 239, "symmetry": "Au", "relative_intensity": 2, "raman_active": false, "kinetic_energy": "F 78%, Ag 22%"}, {"frequency_cm-1": 251, "symmetry": "Au", "relative_intensity": 7, "raman_active": false, "kinetic_energy": "F 65%, Sb 27%"}, {"frequency_cm-1": 252, "symmetry": "Ag", "relative_intensity": null, "raman_active": true, "kinetic_energy": "F 100%"}, {"frequency_cm-1": 263, "symmetry": "Au", "relative_intensity": 11, "raman_active": false, "kinetic_energy": "F 72%, Sb 22%"}, {"frequency_cm-1": 266, "symmetry": "Ag", "relative_intensity": null, "raman_active": true, "kinetic_energy": "F 100%"}, {"frequency_cm-1": 277, "symmetry": "Ag", "relative_intensity": null, "raman_active": true, "kinetic_energy": "F 100%"}, {"frequency_cm-1": 278, "symmetry": "Au", "relative_intensity": 4, "raman_active": false, "kinetic_energy": "F 51%, Ag 43%"}, {"frequency_cm-1": 302, "symmetry": "Au", "relative_intensity": 7, "raman_active": false, "kinetic_energy": "F 72%, Ag 18%", "motion": "stretches Ag–F"}, {"frequency_cm-1": 318, "symmetry": "Au", "relative_intensity": 2, "raman_active": false, "kinetic_energy": "F 71%, Ag 25%", "motion": "stretches Ag–F"}, {"frequency_cm-1": 378, "symmetry": "Ag", "relative_intensity": null, "raman_active": true, "kinetic_energy": "F 100%", "motion": "stretches Ag–F"}, {"frequency_cm-1": 419, "symmetry": "Ag", "relative_intensity": null, "raman_active": true, "kinetic_energy": "F 100%", "motion": "stretches Ag–F"}, {"frequency_cm-1": 472, "symmetry": "Au", "relative_intensity": 100, "raman_active": false, "kinetic_energy": "F 84%, Ag 16%", "motion": "stretches Ag–F"}, {"frequency_cm-1": 486, "symmetry": "Ag", "relative_intensity": null, "raman_active": true, "kinetic_energy": "F 100%", "motion": "stretches Ag–F"}, {"frequency_cm-1": 491, "symmetry": "Ag", "relative_intensity": null, "raman_active": true, "kinetic_energy": "F 100%", "motion": "stretches Sb–F and Ag–F"}, {"frequency_cm-1": 519, "symmetry": "Au", "relative_intensity": 56, "raman_active": false, "kinetic_energy": "F 77%, Ag 23%", "motion": "stretches Ag–F"}, {"frequency_cm-1": 556, "symmetry": "Ag", "relative_intensity": null, "raman_active": true, "kinetic_energy": "F 100%", "motion": "stretches Sb–F"}, {"frequency_cm-1": 570, "symmetry": "Au", "relative_intensity": 53, "raman_active": false, "kinetic_energy": "F 79%, Sb 18%", "motion": "stretches Sb–F"}, {"frequency_cm-1": 575, "symmetry": "Au", "relative_intensity": 23, "raman_active": false, "kinetic_energy": "F 74%, Ag 24%", "motion": "stretches Ag–F"}, {"frequency_cm-1": 600, "symmetry": "Au", "relative_intensity": 40, "raman_active": false, "kinetic_energy": "F 79%, Sb 21%", "motion": "stretches Sb–F"}, {"frequency_cm-1": 611, "symmetry": "Ag", "relative_intensity": null, "raman_active": true, "kinetic_energy": "F 100%", "motion": "stretches Sb–F"}, {"frequency_cm-1": 653, "symmetry": "Au", "relative_intensity": 23, "raman_active": false, "kinetic_energy": "F 77%, Sb 22%", "motion": "stretches Sb–F"}]}, "ground_state": {"method": "r²SCAN", "program": "dft", "energy_above_hull_meV_per_atom": 2, "magnetic_order": "ferrimagnetic"}, "notes_on_the_results": {"notes": ["In r²SCAN the gap is under 0.3 eV, so the crystal was relaxed again in PBEsol+U, with a U of 5 eV on Ag. These results are for that crystal, and the structure that is given is the one from which it began. The new cell is 1.6% larger, and its gap on the k-mesh is 0.87 eV.", "The Born charges, as means over directions and each element's atoms, are 2.50 for Ag, 4.13 for Sb and −0.97 for F. A line's dipole needn't follow from the mean Born charges, since their principal values run from 1.43 to 3.57 for Ag and from −2.81 to −0.27 for F.", "The remaining notes are on the crystal's structure and ground state.", "Its opposed Ag moments are equal, as in an antiferromagnet, and it counts as ferrimagnetic only because no symmetry relates their sites.", "Without a U, the gap in r²SCAN of a compound with moments on an open d shell can be several times too narrow."]}, "run_times": {"this_property": ["PBEsol+U single point, 4 runs (16 atoms, spin-polarised): from 8 s (24 k-points, light settings) to 19 s (48 k-points) on 4 vCPUs (AMD EPYC), summing to 50 s.", "PBEsol+U single point, 2 runs (16 atoms, spin-polarised): 22 s (168 k-points) and 27 s (192 k-points) on 16 vCPUs (AMD EPYC).", "PBEsol+U search for the lowest filling of the orbitals, 2 runs (16 atoms, 12 k-points, spin-polarised, light settings): 7 to 11 s each on 4 vCPUs (AMD EPYC).", "PBEsol+U relaxation (16 atoms, 80 k-points, spin-polarised, 9 steps): 41 s on 16 vCPUs (AMD EPYC).", "PBEsol+U single point with band energies, 2 runs (16 atoms, 168 k-points, spin-polarised): 21 s (bands at 59 k-points) and 32 s (bands at 276 k-points) on 16 vCPUs (AMD EPYC).", "PBEsol+U DFPT Γ-point phonons, permittivity and Born charges with their ground state (16 atoms, 96 k-points, further k-points of its own for the field's response, spin-polarised): 3.2 min on 16 vCPUs (AMD EPYC).", "Together these used 95 vCPU-minutes."]}}